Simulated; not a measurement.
{"material": "One layer of H-MoTe₂ on one polar layer of α-In₂Se₃, in both of its polarities", "series": ["One layer of a semiconductor on one of α-In₂Se₃: the semiconductor, and with it the polar layer's strain changes", "One layer of H-MoTe₂ on one polar layer: the polar layer, and with it that layer's strain changes"], "method": "Plane-wave PAW DFT in VASP, with static nuclei and a dipole correction, for a free-standing stack. It's relaxed in r²SCAN+rVV10 at 380 eV and 6×6 k-points, and again in each of rev-vdW-DF2 and optB86b-vdW, on that method's own lattice. The cell has 2×2 of the semiconductor, on its own lattice, over √3×√3 of the polar layer, which is strained to fit it. Their lattices are 30° apart. HSE06-D3(BJ) gives single points on the r²SCAN+rVV10 structures, at 350 eV and 3×3 k-points. Levels are generalised Kohn–Sham ones, on the mesh and the lines of symmetry, or for HSE06 on its mesh and at the main method's edges and valleys. Spin–orbit coupling is left out unless it's named, and starts with spin were tried in r²SCAN+rVV10. Each layer's type of structure is assumed, and it may never have been made in that form. In each polarity, every registry in which the layers share a threefold axis was roughly relaxed in rev-vdW-DF2, with the semiconductor as it is and turned by 60°, and all methods take the lowest. No lower symmetry was tried. Where the gap is small in r²SCAN+rVV10, rev-vdW-DF2 and optB86b-vdW, the levels, the step and any moved electrons are from a single point with a smearing of 0.01 eV, in place of 0.05. Where a gap is closed, or so small that the smearing lets charge cross it, those k-points are too few. So unless a doubt says otherwise, the levels there, and any step and moved electrons, are from single points with 18×18 k-points and a smearing of 0.01 eV. Without spin–orbit coupling, so are the other polarity's step and levels, and the energy between the polarities, which then sets the binding energy of the one with the smaller gap. The structures keep the usual settings. The FFT grids are set by hand, so that compared runs share them, and VASP warns wherever one is under its accurate size.", "definitions": "The binding energy is against the layers alone on the same lattice, per area of one interface, and a spacing is between the facing planes of atoms. The potential's step is the electrostatic potential in the vacuum above less that below, and so is positive where the dipole points up. An electron's vacuum level is that much higher below than above. The polarisation is the dipole per area, which is ε₀ times the step. The moved electrons are those that cross the middle of a gap as the layers are put together. A layer's edge is its highest filled or lowest empty state that lies mostly on its atoms, and is null if under 70% of that state does, if it may be a nearly free state, if the filled and empty bands cross, or if none was among the calculated bands. An offset between the layers' edges is also null if it's under 0.2 eV and the bands overlap by over 0.05 eV.", "known_errors": ["These junctions weren't checked against measurements. The polar layer's strain moves its band edges, and a real junction would have a moiré in its place.", "These methods' gaps, HSE06's included, are usually under a free layer's quasiparticle gap, so they can close the gap, and move charge across it, where a real junction wouldn't."], "doubts": ["Some of these results are doubtful; see the notes after them."], "layers_from_the_bottom": [{"layer": "α-In₂Se₃", "structure": "of α-In₂Se₃'s type", "r²SCAN+rVV10": {"own_lattice_constant_A": 4.028, "strain_percent": 1.38, "size_of_its_own_step_V": 1.337}}, {"layer": "H-MoTe₂", "structure": "trigonal prismatic (H)", "r²SCAN+rVV10": {"own_lattice_constant_A": 3.536, "strain_percent": 0.0, "size_of_its_own_step_V": 0.0}}], "polarities": {"its dipole towards the semiconductor, which lies on its fourfold side": {"spacing_A": {"r²SCAN+rVV10": 3.68}, "potential's_step_V": {"r²SCAN+rVV10": 1.372, "HSE06-D3(BJ)": 1.406}, "electrons_moved_up_to_the_semiconductor_1e12_per_cm2": {"r²SCAN+rVV10": [-1.57]}, "gap_eV": {"r²SCAN+rVV10": 0.92, "HSE06": 1.209}, "valence_and_conduction_edges_against_the_vacuum_above_eV": {"r²SCAN+rVV10": [-5.076, -4.156], "HSE06": [-5.212, -4.004]}, "their_places_in_the_common_cell's_folded_zone": {"r²SCAN+rVV10": ["K, with 0% and 100% on the layers from the bottom", "Γ, with 90% and 10% on the layers from the bottom"], "HSE06": ["K, with 0% and 100% on the layers from the bottom", "Γ, with 92% and 8% on the layers from the bottom"]}, "alignment": {"r²SCAN+rVV10": "staggered, with the valence edge on the semiconductor and the conduction edge on the polar layer", "HSE06": "staggered, with the valence edge on the semiconductor and the conduction edge on the polar layer"}, "semiconductor's_valence_and_conduction_edges_over_the_polar_layer's_eV": {"r²SCAN+rVV10": [0.332, 0.266], "HSE06": [0.411, 0.316]}, "semiconductor's_edges_against_the_vacuum_below_the_polar_layer_eV": {"r²SCAN+rVV10": [-6.448, -5.262], "HSE06": [-6.619, -5.094]}}, "its dipole away from the semiconductor, which lies on its sixfold side": {"spacing_A": {"r²SCAN+rVV10": 3.61}, "potential's_step_V": {"r²SCAN+rVV10": -0.94}, "electrons_moved_up_to_the_semiconductor_1e12_per_cm2": {"r²SCAN+rVV10": [-9.66]}, "gap_eV": {"r²SCAN+rVV10": -0.068}, "valence_and_conduction_edges_against_the_vacuum_above_eV": {"r²SCAN+rVV10": [-5.077, -5.145]}, "their_places_in_the_common_cell's_folded_zone": {"r²SCAN+rVV10": ["K, with 0% and 100% on the layers from the bottom", "Γ, with 78% and 22% on the layers from the bottom"]}, "alignment": {"r²SCAN+rVV10": "broken, or nearly so, with the valence edge on the semiconductor and the conduction edge on the polar layer"}, "semiconductor's_valence_and_conduction_edges_over_the_polar_layer's_eV": {"r²SCAN+rVV10": [1.389, 1.257]}, "semiconductor's_edges_against_the_vacuum_below_the_polar_layer_eV": {"r²SCAN+rVV10": [-4.137, -2.947]}}}, "changes_as_the_dipole_turns_towards_the_semiconductor": {"energy_meV_per_A2": {"r²SCAN+rVV10": 1.26}, "methods_agree_on_the_lower_polarity": "yes", "potential's_step_V": {"r²SCAN+rVV10": 2.312}, "mean_electrostatic_potential_at_the_semiconductor's_atoms_over_the_polar_layer's_V": {"r²SCAN+rVV10": 1.015}, "semiconductor's_valence_edge_over_the_polar_layer's_eV": {"r²SCAN+rVV10": -1.056}, "semiconductor's_conduction_edge_over_the_polar_layer's_eV": {"r²SCAN+rVV10": -0.991, "methods_agree_on_the_sign": "yes"}}, "r²SCAN+rVV10_structure_with_the_dipole_towards_the_semiconductor": {"cell_A": [[6.1249, -3.5362, 0.0], [6.1249, 3.5362, 0.0], [0.0, 0.0, 28.0]], "fractional_positions": {"Se": "0.6669 0.9998 0.2505; 0.0000 0.0000 0.3564; 0.6645 0.0019 0.4893; 0.9998 0.3333 0.2505; 0.3333 0.3333 0.3557; 0.0019 0.3336 0.4893; 0.3333 0.6669 0.2505; 0.6667 0.6667 0.3563; 0.3336 0.6645 0.4893", "In": "0.3333 0.9999 0.2965; 0.0000 0.0000 0.4462; 0.6668 0.3333 0.2965; 0.3333 0.3333 0.4453; 0.9999 0.6668 0.2965; 0.6667 0.6667 0.4461", "Te": "0.8352 0.8314 0.6211; 0.8340 0.8325 0.7495; 0.8314 0.3334 0.6211; 0.8325 0.3335 0.7495; 0.3334 0.8352 0.6211; 0.3335 0.8340 0.7495; 0.3333 0.3333 0.6207; 0.3333 0.3333 0.7495", "Mo": "0.0000 0.0000 0.6853; 0.0004 0.4987 0.6852; 0.5009 0.0004 0.6852; 0.4987 0.5009 0.6852"}}, "notes_on_the_results": {"doubts": ["In r²SCAN+rVV10, rev-vdW-DF2 and optB86b-vdW the gap with the dipole away from the semiconductor is under 0.15 eV, or closed (bands that overlap can show as a negative gap, or as a small positive one). So small a gap is rough, since the k-mesh and the smearing can move it by a few hundredths of an eV or more.", "No result for rev-vdW-DF2, spin–orbit coupling: A gap is closed or nearly so, which needs a fine k-mesh. In this cell, spinors on that mesh would take too long.", "No result for HSE06: VASP's electrons didn't converge."]}, "run_times": ["r²SCAN+rVV10 relaxation in VASP, 5 runs (3 to 5 atoms): 48 to 255 s each on 8 vCPUs (AMD EPYC, Intel Xeon).", "rev-vdW-DF2 relaxation in VASP, 3 runs (3 to 5 atoms): 74 to 220 s each on 8 vCPUs (AMD EPYC).", "rev-vdW-DF2 relaxation in VASP, 8 runs (27 atoms): 523 to 1,146 s each on 32 vCPUs (AMD EPYC, Intel Xeon).", "r²SCAN+rVV10 relaxation in VASP, 2 runs (27 atoms): 599 to 1,276 s each on 32 vCPUs (AMD EPYC, Intel Xeon).", "r²SCAN+rVV10 single point and bands in VASP, 5 runs (27 atoms): 595 to 1,970 s each on 32 vCPUs (AMD EPYC, Intel Xeon).", "r²SCAN+rVV10 single points in VASP (12 atoms): 767 s on 16 vCPUs (AMD EPYC).", "rev-vdW-DF2 single point and bands in VASP, 5 runs (27 atoms): 334 to 1,920 s each on 32 vCPUs (AMD EPYC, Intel Xeon).", "rev-vdW-DF2 single point and bands with spin–orbit coupling in VASP, 3 runs (27 atoms): 2,875 to 6,112 s each on 32 vCPUs (AMD EPYC).", "rev-vdW-DF2 single points in VASP (12 atoms): 346 s on 8 vCPUs (Intel Xeon).", "optB86b-vdW relaxation in VASP, 3 runs (3 to 5 atoms): 81 to 238 s each on 8 vCPUs (AMD EPYC).", "optB86b-vdW relaxation in VASP, 2 runs (27 atoms): 517 to 1,537 s each on 32 vCPUs (AMD EPYC).", "optB86b-vdW single point and bands in VASP, 5 runs (27 atoms): 492 to 838 s each on 32 vCPUs (AMD EPYC, Intel Xeon).", "optB86b-vdW single points in VASP (12 atoms): 359 s on 8 vCPUs (Intel Xeon).", "r²SCAN+rVV10 single points with spin in VASP, 2 runs (27 atoms): 2,454 to 2,534 s each on 32 vCPUs (AMD EPYC).", "r²SCAN+rVV10 single points of the layers, together and alone, in VASP, 2 runs (27 atoms): 846 to 3,202 s each on 32 vCPUs (AMD EPYC, Intel Xeon).", "hybrid's single point in VASP, with no result: 11,148 s on 32 vCPUs (AMD EPYC).", "HSE06-D3(BJ) single point in VASP (27 atoms): 2,464 s on 32 vCPUs (AMD EPYC)."]}